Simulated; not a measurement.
{"material": "amorphous Ge₂₇Si₁₈Se₅₅", "family": "chalcogenide glasses", "design": {"Ge": 27, "As": 0, "Sb": 0, "Si": 18, "Ga": 0, "chalcogens": {"Se": 100}}, "nominal_atomic_percent": {"Ge": 27, "Si": 18, "Se": 55.0}, "method": "One small cell of this glass, which a learned potential quenched from the melt. r²SCAN-D3 in the DFT code relaxed the atoms without spin, in a cell whose volume the potential had set, and HSE06 was run on the result. A gap lies between a cell's highest filled and lowest empty levels at Γ. The gap without tail states leaves about four orbitals per hundred atoms out of each band. The formation energy is from the elements' crystals, with no correction. The quench is many orders of magnitude faster than any real melt's, and the glass has no hydrogen or pores, so a deposited film may be denser or lighter. This composition may crystallise or unmix when it is really melted. In tests r²SCAN-D3 lowered the potential's resting cells by 20 to 75 meV/atom, so the potential's structures are approximate.", "check_against_measurements": "None of these values has been checked against measurements.", "atoms_in_the_cell": {"Ge": 22, "Se": 44, "Si": 14}, "shows_crystalline_order": false, "formation_energy_ev_per_atom": -0.221, "r2scan_gap_ev": 0.684, "r2scan_gap_without_tail_states_ev": 1.828, "hse06_gap_ev": 1.001, "hse06_gap_without_tail_states_ev": 2.24, "relaxation": {"converged": true, "steps": 10, "energy_change_ev": -1.695, "largest_force_left_ev_per_angstrom": 0.059}, "structure_from_the_learned_potential": {"cubic_cell_side_angstrom": 13.241, "positions_angstrom": {"Ge": [[7.473, 3.616, 6.255], [6.279, 3.045, 12.648], [3.633, 2.613, 2.031], [5.343, 7.365, 10.852], [7.439, 10.337, 6.452], [5.657, 10.563, 8.182], [3.887, 3.715, 8.23], [3.141, 4.827, 0.593], [1.729, 8.389, 10.788], [4.948, 9.547, 0.47], [11.069, 8.398, 9.546], [5.231, 0.106, 10.836], [5.152, 13.094, 1.384], [3.488, 9.787, 7.08], [6.397, 4.342, 8.4], [8.255, 10.511, 11.381], [8.21, 8.094, 5.475], [10.654, 5.717, 12.619], [1.085, 8.865, 7.208], [5.981, 9.781, 10.455], [3.309, 2.302, 10.26], [6.314, 3.83, 4.061]], "Se": [[4.272, 4.154, 11.671], [1.524, 4.26, 6.771], [10.501, 5.908, 10.052], [9.474, 11.492, 7.062], [12.094, 2.035, 5.158], [4.91, 6.435, 1.13], [9.217, 9.023, 3.417], [1.005, 9.158, 1.837], [4.206, 5.041, 4.299], [7.016, 6.724, 8.897], [3.426, 7.286, 9.372], [12.884, 10.771, 7.265], [10.381, 7.84, 7.034], [12.313, 6.322, 2.499], [7.924, 4.841, 2.537], [11.84, 11.95, 3.659], [3.936, 11.159, 2.312], [9.487, 4.822, 5.768], [7.824, 13.041, 11.623], [3.302, 0.908, 0.356], [5.675, 12.906, 8.476], [1.012, 2.981, 10.801], [0.997, 0.648, 7.975], [8.114, 6.66, 12.626], [11.102, 11.176, 13.203], [4.276, 11.032, 11.653], [7.486, 10.2, 0.611], [3.036, 11.79, 5.773], [7.712, 3.485, 10.396], [5.6, 1.584, 3.129], [1.868, 2.192, 3.627], [8.775, 0.175, 2.113], [0.127, 7.439, 9.032], [4.662, 8.692, 5.192], [11.425, 8.053, 12.719], [11.598, 3.324, 8.345], [4.389, 2.075, 6.501], [12.244, 1.117, 0.964], [6.685, 11.851, 4.714], [1.33, 6.311, 12.484], [0.878, 7.425, 5.297], [11.252, 0.681, 10.539], [1.022, 12.521, 11.489], [8.597, 1.518, 6.666]], "Si": [[0.253, 0.956, 10.136], [8.291, 5.703, 10.517], [12.976, 8.266, 3.53], [13.226, 7.439, 0.727], [4.67, 10.863, 4.506], [12.207, 12.996, 12.389], [0.025, 2.501, 7.054], [7.355, 12.501, 0.555], [3.003, 3.333, 5.217], [10.893, 12.656, 1.685], [10.415, 2.881, 6.457], [10.98, 9.92, 6.408], [11.225, 9.776, 4.109], [6.737, 5.162, 0.637]]}}, "structure_relaxed_by_dft": {"cubic_cell_side_angstrom": 13.241, "positions_angstrom": {"Ge": [[7.427, 3.684, 6.241], [6.318, 3.05, 12.755], [3.706, 2.682, 2.008], [5.245, 7.151, 10.912], [7.484, 10.11, 6.512], [5.732, 10.499, 8.282], [3.704, 3.788, 8.223], [3.033, 4.805, 0.421], [1.78, 8.389, 10.666], [4.949, 9.74, 0.476], [11.048, 8.371, 9.52], [5.329, 0.14, 10.85], [5.332, 0.108, 1.294], [3.575, 9.804, 7.029], [6.145, 4.08, 8.393], [8.29, 10.239, 11.412], [8.191, 7.768, 5.745], [10.662, 5.857, 12.841], [1.056, 9.004, 7.14], [6.02, 9.58, 10.517], [3.162, 2.315, 10.281], [6.331, 3.742, 4.013]], "Se": [[4.347, 4.115, 11.616], [1.567, 4.328, 6.62], [10.545, 5.885, 10.243], [9.381, 11.325, 7.411], [12.123, 2.029, 5.1], [4.756, 6.433, 1.127], [9.207, 8.506, 3.558], [0.914, 9.41, 1.732], [4.24, 4.94, 4.171], [6.979, 6.428, 9.071], [3.396, 7.1, 9.319], [12.825, 10.868, 7.298], [10.484, 7.747, 7.038], [12.624, 6.341, 2.468], [7.831, 4.894, 2.565], [11.554, 11.924, 3.688], [4.114, 11.391, 2.26], [9.469, 4.796, 5.566], [7.885, 12.792, 11.458], [3.355, 0.856, 0.336], [5.558, 12.833, 8.496], [0.896, 3.181, 10.834], [1.008, 0.774, 7.995], [8.081, 6.741, 12.729], [11.051, 11.346, 13.124], [4.387, 11.062, 11.601], [7.492, 10.256, 0.664], [3.106, 11.757, 5.631], [8.17, 3.368, 11.11], [5.613, 1.44, 3.359], [1.9, 2.154, 3.568], [8.795, 0.433, 1.914], [0.16, 7.478, 8.896], [4.585, 8.61, 5.103], [11.34, 8.207, 12.827], [11.616, 3.469, 8.22], [4.305, 1.976, 6.564], [12.337, 1.151, 1.014], [6.885, 11.581, 4.679], [1.245, 6.474, 12.348], [0.912, 7.6, 5.211], [11.179, 0.942, 10.555], [0.939, 12.638, 11.354], [8.557, 1.575, 6.594]], "Si": [[0.169, 1.176, 10.105], [8.329, 5.565, 10.738], [12.951, 8.417, 3.462], [0.008, 7.605, 0.666], [4.788, 10.789, 4.459], [12.18, 13.151, 12.324], [0.032, 2.574, 6.994], [7.493, 12.55, 0.445], [3.064, 3.234, 5.167], [10.903, 12.73, 1.666], [10.396, 2.89, 6.347], [10.918, 9.926, 6.463], [11.036, 9.696, 4.128], [6.598, 5.202, 0.65]]}}, "run_times": ["a learned potential's quench at 0.5 K/ps in LAMMPS, 4 melts to a run, 4 runs (400 atoms): 4,458 to 8,470 s each on 4 vCPUs (AMD EPYC, Intel Xeon).", "a learned potential's quench of 6 small cells in LAMMPS (78 atoms): 211 s on 4 vCPUs (AMD EPYC).", "r²SCAN-D3 relaxation, 6 runs (78 to 82 atoms): 136 to 207 s each on 16 vCPUs (AMD EPYC, Intel Xeon).", "r²SCAN-D3 single point, 6 runs (78 to 82 atoms): 12 to 34 s each on 16 vCPUs (AMD EPYC, Intel Xeon).", "HSE06 single point, 6 runs (78 to 82 atoms): 24 to 94 s each on 16 vCPUs (AMD EPYC, Intel Xeon)."]}